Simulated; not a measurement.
{"property": "segregation of a dopant, solute or vacancy to a planar fault", "host": "W", "host_structure": "bcc", "fault": "top of the slip by 1/2[1 1 -1] on (1 1 2)", "guest": "Cd on a site of W", "series": ["Guests on sites of W at the top of the slip by 1/2[1 1 -1] on (1 1 2) in bcc W"], "definition": "A segregation energy is that of the cell with the guest at a site, less that with it at the reference, 11.1 Å from the fault's middle. A negative one means that the fault binds the guest. The crystal has slipped by 0.43 of the vector, where its energy is highest, so a negative one lowers the barrier to slip.", "method": "r²SCAN, with plane waves and PAW, in a fixed periodic cell of 102 sites, in which the faults lie 22 Å apart and the guest 9.0 Å from its images. The learned potential PET-MAD, which knows no charge, relaxed 15 starts, with the guest or its neighbours pushed off each site. r²SCAN relaxed every atom, from each ideal site, keeping each start's symmetry, with each atomic plane's centre held sideways. The plane waves faded out smoothly about a cutoff of 390 eV, with Gaussian smearing of 0.2 eV, and energies are taken to zero width. It was relaxed on 4×4×1 k-points, and its energy is on 7×7×2. The DFT code's search for lower electronic states ran on each final structure, on the coarser mesh, and included magnetic ones. PBEsol and RPBE repeated the main sites as single points on r²SCAN's structures, at 330 and 330 eV. The structures were scaled by 0.995 for PBEsol and 1.009 for RPBE, which brings the pure host to that functional's own volume. There is no spin–orbit coupling, and no vibration or temperature. Neighbours are listed out to 3.35 Å, or to 1.22 times the nearest one's distance if that is more.", "known_errors": "These segregation energies haven't been checked against measurements. Wider or longer cells, or denser k-meshes, moved the energies of ten substitutional solutes in nonmagnetic elemental metals by 0.005 eV (5%) on average, and at most by 0.02. Larger cells weren't tried in compounds. A search with three times the starts and no symmetry changed one of 13 cases drawn at random, none of them an interstitial, by over 0.01 eV. That was Ni in TiN, by 0.06, which can leave its site in several directions. A metal's expansion is an estimate, corrected by the finer mesh's stress and a guessed stiffness, and can differ by 0.05 Å from its relaxed structure's.", "doubts": ["Some of these results are doubtful; see the notes after them."], "segregation_energy_on_the_site_nearest_the_fault's_middle_eV": {"r2SCAN": -1.043, "PBEsol": -0.978, "RPBE": -0.952}, "agreement": "The methods agree on the sign. They span 0.091, or 9% of their mean size.", "sites": [{"height_ang": -0.75, "segregation_energy_eV": {"r2SCAN": -1.043, "PBEsol": -0.978, "RPBE": -0.952}, "r2SCAN": {"without_the_guest": {"neighbours_ang": "2 W at 2.713, 5 W at 2.743, 1 W at 2.869, 3 W at 3.168", "bader_charge_e": -0.03}, "neighbours_ang": "2 W at 2.741, 1 W at 2.778, 2 W at 2.787, 1 W at 2.865, 2 W at 2.891, 2 W at 3.138, 1 W at 3.159", "move_off_the_site_ang": 0.01, "bader_charge_e": -0.19, "segregation_on_the_coarser_mesh_eV": -1.081}}, {"height_ang": -2.04, "segregation_energy_eV": {"r2SCAN": -0.512, "PBEsol": -0.45, "RPBE": -0.443}, "r2SCAN": {"without_the_guest": {"neighbours_ang": "1 W at 2.736, 4 W at 2.743, 2 W at 2.747, 1 W at 2.869, 1 W at 3.162, 4 W at 3.169", "bader_charge_e": 0.03}, "neighbours_ang": "2 W at 2.798, 2 W at 2.809, 2 W at 2.815, 1 W at 2.826, 1 W at 2.855, 2 W at 3.121, 3 W at 3.195", "move_off_the_site_ang": 0.08, "bader_charge_e": -0.17, "segregation_on_the_coarser_mesh_eV": -0.539}}, {"height_ang": -3.34, "segregation_energy_eV": {"r2SCAN": 0.101}, "r2SCAN": {"without_the_guest": {"neighbours_ang": "1 W at 2.732, 2 W at 2.738, 5 W at 2.745, 1 W at 3.158, 2 W at 3.163, 3 W at 3.170", "bader_charge_e": 0.01}, "neighbours_ang": "1 W at 2.785, 4 W at 2.797, 2 W at 2.802, 1 W at 2.812, 1 W at 3.140, 4 W at 3.148, 1 W at 3.151", "move_off_the_site_ang": 0.01, "bader_charge_e": -0.13, "segregation_on_the_coarser_mesh_eV": 0.068}}, {"height_ang": -9.8, "segregation_energy_eV": {"r2SCAN": 0.029}, "r2SCAN": {"without_the_guest": {"neighbours_ang": "8 W at 2.744, 6 W at 3.169", "bader_charge_e": 0.0}, "neighbours_ang": "7 W at 2.802, 1 W at 2.805, 6 W at 3.150", "move_off_the_site_ang": 0.0, "bader_charge_e": -0.13, "segregation_on_the_coarser_mesh_eV": 0.016}}, {"height_ang": -11.09, "role": "the reference", "stands_at_eV": 0.0, "r2SCAN": {"without_the_guest": {"neighbours_ang": "8 W at 2.744, 6 W at 3.169", "bader_charge_e": 0.0}, "neighbours_ang": "8 W at 2.802, 6 W at 3.150", "move_off_the_site_ang": 0.0, "bader_charge_e": -0.13}}], "relaxation_volume_at_the_reference_from_the_cell's_pressure_r2SCAN_ang3": 2.6, "clean_fault_r2SCAN": {"energy_mJ_per_m2": 2019, "expansion_along_the_normal_ang": 0.19, "volume_for_each_site_ang3": 16.05}, "perfect_crystal_r2SCAN": {"space_group": "Im-3m (229)", "unstrained_cell_to_which_the_indices_refer": {"a_ang": 3.169, "b_ang": 3.169, "c_ang": 3.169, "alpha": 90.0, "beta": 90.0, "gamma": 90.0}, "bulk_modulus_at_fixed_shape_and_sites_GPa": 319}, "structures_r2SCAN": {"about": "The atoms are those nearest the guest, in Å from it, with z along the fault's normal.", "cell_ang": [[0.0, -8.963, 0.0], [8.233, 4.482, 0.0], [0.65, -2.241, 22.181]], "at_a_height_of_-0.75_ang": ["Cd 0.000 0.000 0.000", "W -0.290 2.275 1.499", "W -0.289 -2.279 1.497", "W 0.921 -0.002 -2.621", "W -0.927 2.286 -1.297", "W -0.927 -2.286 -1.298", "W 0.643 -0.001 2.792", "W 2.890 -0.002 -0.029", "W -2.891 -0.001 -0.018", "W 1.818 -2.213 -1.280", "W 1.822 2.210 -1.280", "W -1.827 -0.001 -2.577", "W -2.105 -0.001 2.799", "W 2.474 2.268 1.511", "W 2.479 -2.270 1.510", "W -2.996 -2.239 1.498", "W -3.002 2.238 1.498", "W 3.375 -0.001 2.761", "W -3.653 2.233 -1.306", "W -3.654 -2.235 -1.307", "W 0.004 4.479 -0.039", "W -0.005 2.242 -3.883", "W -0.006 -2.244 -3.884", "W 3.667 -0.002 -2.607", "W -1.186 2.244 4.086", "W -1.186 -2.245 4.087", "W 1.560 2.241 4.090", "W 1.561 -2.243 4.089"], "at_the_reference": ["Cd 0.000 0.000 0.000", "W 0.923 2.291 1.322", "W -0.923 -2.291 -1.322", "W 0.924 -2.291 1.321", "W 0.926 0.000 -2.645", "W -0.926 0.000 2.645", "W -0.924 2.291 -1.321", "W 2.804 0.000 0.000", "W -2.804 0.000 0.000", "W 1.827 -2.221 -1.286", "W -1.827 2.221 1.286", "W 1.827 2.220 -1.286", "W -1.827 -2.220 1.286", "W 1.820 0.000 2.572", "W -1.820 0.000 -2.572", "W 3.648 -2.240 1.304", "W -3.648 2.240 -1.304", "W 3.648 2.240 1.304", "W -3.648 -2.240 -1.304", "W 0.000 4.482 0.000", "W -3.663 0.000 2.594", "W 3.663 0.000 -2.594", "W 0.000 2.247 -3.891", "W 0.000 -2.247 3.891", "W 0.000 -2.247 -3.892", "W 0.000 2.247 3.892"]}, "notes_on_the_results": {"doubts": ["The two farthest sites differ by 0.029 eV, or 3% of the largest energy near the fault, so the reference is that uncertain."]}, "run_times": ["r²SCAN relaxation of the perfect crystal, in the DFT code (1 atoms): 11 s on 8 vCPUs (AMD EPYC).", "r²SCAN single points of the perfect crystal, in the DFT code (17 atoms): 306 s on 8 vCPUs (AMD EPYC).", "r²SCAN relaxations and single points along a slip, in the DFT code, 2 runs (17 atoms): 165 to 1,400 s each on 16 vCPUs (AMD EPYC).", "a search of a guest's sites and forms on the learned potential PET-MAD (102 atoms): 46 s on 16 vCPUs (AMD EPYC).", "r²SCAN runs of the wide cell without a guest, in the DFT code, 2 runs (102 atoms): 178 to 457 s each on 16 vCPUs (AMD EPYC, AMD EPYC 9755).", "r²SCAN relaxation and single point of a guest at one site, in the DFT code, 5 runs (102 atoms): 2,306 to 3,018 s each on 16 vCPUs (AMD EPYC 9755, Intel Xeon Platinum 8488C).", "PBEsol search for the perfect crystal's volume, in the DFT code (1 atoms): 5 s on 8 vCPUs (AMD EPYC).", "PBEsol single points on r²SCAN's structures, in the DFT code, 3 runs (102 atoms): 709 to 1,009 s each on 16 vCPUs (AMD EPYC, AMD EPYC 9755, Intel Xeon).", "RPBE search for the perfect crystal's volume, in the DFT code (1 atoms): 5 s on 8 vCPUs (AMD EPYC).", "RPBE single points on r²SCAN's structures, in the DFT code, 3 runs (102 atoms): 661 to 968 s each on 16 vCPUs (AMD EPYC 9755, Intel Xeon, Intel Xeon Platinum 8488C)."]}